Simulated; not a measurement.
{"formula": "RaZr(AsO4)2", "space_group": "C2/m", "property": "orbital make-up of the electronic states", "method": {"name": "r²SCAN, with Löwdin's projections of the states", "program": "our DFT code", "known_error": "In our tests on 61 crystals, our DFT code and VASP agreed within 0.05 eV on a centre and 1 point on a share nine times in ten, but another choice of orbitals often changes a share by 10 to 60% of itself, and typically moves a centre by 0.1 eV, or by 0.3 for an early metal's d and 0.7 for a metal's p."}, "notes": ["Our DFT code projects the states on free atoms' orbitals, made orthogonal by Löwdin's method, and our own script averages over energy, so counts and shares are approximate.", "A shell's centre is the mean energy of the middle 80% of its filled states, over all its element's atoms, and its marks are the means around their 10% and 90% points. Its count includes its share of the bonds, so a formally empty shell has one too.", "What a shell has below the lowest energy that is counted, as in the 2s bands of N, O and F, is left out, so its count can be short.", "Energies are from the valence-band top, and states are counted down to −12 eV, or −17 for As 4s. A shell may have gaps between its marks, so its centre is a mean and needn't be a level. Weight in a distant band can pull a mark far out, and the centre too.", "The shares of the highest filled and the lowest empty state are means over any states that are degenerate with them. Those within 0.3 eV can differ, since a flatter band nearby can outweigh that state.", "The rest of the states lies in shells that aren't named, such as most elements' outer s, or in no orbital, as between the atoms. Most metals' empty p shells aren't projected on, so their neighbours' counts and shares take in part of that weight.", "The empty d shell of Ra is projected on for the shares, and not for the counts.", "The d shell of Ra is wide enough to take in part of the neighbours' states, so its weight in the filled states can be too high.", "The values leave out spin–orbit coupling.", "The remaining notes are on the crystal's structure and ground state.", "Nearly all the compounds of Ra from which the hull is built are copies of like elements' compounds, so a missing competing phase is likelier than usual.", "The gap in r²SCAN is typically 20 to 30% too narrow, by our tests."], "structure": {"cell": {"a": 8.748, "b": 5.59, "c": 8.175, "beta": 93.78}, "sites": [["Ra", "2a", 0, 0, 0], ["Zr", "2c", 0, 0, 0.5], ["As", "4i", 0.3681, 0, 0.7136], ["O", "4i", 0.2295, 0, 0.5615], ["O", "4i", 0.3112, 0, 0.9033], ["O", "8j", 0.0223, 0.2536, 0.3126]], "relaxed_in": "r²SCAN", "starting_structure": "a guess, made by putting other elements into another crystal's structure, with its cell estimated from like compounds, by learned potentials and a fit to DFT's volumes"}, "values": {"filled_shells": {"Zr 4d": {"electrons_per_atom": 1.7, "centre_eV": -3.25, "lower_mark_eV": -6.6, "upper_mark_eV": -1.2}, "As 4s": {"electrons_per_atom": 0.5, "centre_eV": -7.89, "lower_mark_eV": -8.6, "upper_mark_eV": -6.9}, "As 4p": {"electrons_per_atom": 1.2, "centre_eV": -4.27, "lower_mark_eV": -5.2, "upper_mark_eV": -2.3}, "O 2p": {"electrons_per_atom": 5.0, "centre_eV": -1.94, "lower_mark_eV": -5.3, "upper_mark_eV": -0.3}}, "shares_within_0.3_eV_of_the_valence_band_top_percent": {"O 2p": 97, "Ra 6d": 1, "the rest": 2}, "shares_within_0.3_eV_of_the_conduction_band_bottom_percent": {"Zr 4d": 61, "As 4s": 16, "O 2p": 12, "As 4p": 1, "Ra 6d": 1, "the rest": 9}, "shares_of_the_highest_filled_state_percent": {"O 2p": 98, "the rest": 1}, "shares_of_the_lowest_empty_state_percent": {"Zr 4d": 61, "As 4s": 18, "O 2p": 11, "As 4p": 1, "the rest": 9}}, "ground_state": {"method": "r²SCAN", "program": "our DFT code", "energy_above_hull_meV_per_atom": 0, "magnetic_order": "none"}, "run_times": {"this_property": ["Our DFT code, r²SCAN single point with density of states, 2 runs (12 atoms, 108 k-points, 1,008-point k-mesh for the density of states): 49 to 56 s each on 16 vCPUs (Intel Xeon).", "Of these, the runs added for the analysis of the shells (methods run: r²SCAN) used 13 vCPU-minutes.", "Of these, the runs added for the analysis of the band edges (methods run: r²SCAN) used 15 vCPU-minutes.", "A calculation may also rest on runs that weren't added for it."]}}